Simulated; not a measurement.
{"formula": "BaNi4In6", "space_group": "I-42m", "property": "plasma frequency and Fermi velocity", "method": {"name": "r²SCAN", "program": "The DFT code and BoltzTraP2 26.3.1", "known_error": "In our tests on 28 metals, its plasma frequencies missed the measured ones by 13% in the median and were mostly too high, most of all in the magnets Fe and FeSn, at 1.7 and 2.6 times the measured."}, "notes": ["BoltzTraP2 interpolated the bands from 1470 irreducible k-points. The sums over the Fermi surface are at 300 K, without spin–orbit coupling. The plasma frequency is Drude's, unscreened. All electrons are taken to have one mean free path λ, which isn't calculated. Correlations that make electrons heavier are left out."], "structure": {"cell": {"a": 6.814, "c": 9.587}, "sites": [["Ba", "2a", 0, 0, 0], ["Ni", "8i", 0.1534, 0.1534, 0.4241], ["In", "4c", 0, 0.5, 0], ["In", "8i", 0.1868, 0.1868, 0.7056]], "relaxed_in": "r²SCAN", "starting_structure": "a guess, made by putting other elements into a known structure and scaling its cell"}, "values": {"plasma_frequency_eV": 1.34, "rms_fermi_velocity_1e5_m_per_s": 1.79, "resistivity_times_mean_free_path_1e-16_ohm_m2": 55.4, "lowest_plasma_frequency_eV": 1.19, "highest_plasma_frequency_eV": 1.4, "resistivity_times_mean_free_path_along_best_axis_1e-16_ohm_m2": 51.5, "resistivity_times_mean_free_path_along_worst_axis_1e-16_ohm_m2": 65.2}, "ground_state": {"method": "r²SCAN", "program": "dft", "energy_above_hull_meV_per_atom": 83, "magnetic_order": "none"}, "notes_on_the_results": {"notes": ["The plasma frequency is 1.40 eV in the ab plane and 1.19 along c, with a root mean square of 1.34. On their own k-mesh, these sums have 0.43 states per eV and atom at the Fermi level.", "The resistivity times λ is 51.5 × 10⁻¹⁶ Ω m² in the ab plane and 65.2 along c, with a harmonic mean of 55.4."]}, "run_times": {"this_property": ["r²SCAN single point with band energies (11 atoms, 192 k-points, bands at 40 k-points): 21 s on 4 vCPUs (AMD EPYC).", "r²SCAN single point with band energies, 9 runs (11 atoms, 192 k-points): from 13 s (bands at 102 k-points) to 82 s (bands at 735 k-points) on 16 vCPUs (AMD EPYC), summing to 6.6 min.", "BoltzTraP2, band interpolation and Boltzmann transport, 5 runs (11 atoms, 6 bands): from 2 s (40 irreducible k-points) to 14 s (1,470 irreducible k-points) on 4 vCPUs (Intel Xeon), summing to 25 s.", "Together these used 1.8 vCPU-hours."]}}